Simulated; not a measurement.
{"formula": "Gd3Mg2Au3Al", "space_group": "Amm2", "property": "plasma frequency and Fermi velocity", "method": {"name": "r²SCAN", "program": "The DFT code and BoltzTraP2 26.3.1", "known_error": "In our tests on 28 metals, its plasma frequencies missed the measured ones by 13% in the median and were mostly too high, most of all in the magnets Fe and FeSn, at 1.7 and 2.6 times the measured."}, "notes": ["BoltzTraP2 interpolated the bands from 1586 irreducible k-points. The sums over the Fermi surface are at 300 K, without spin–orbit coupling. The plasma frequency is Drude's, unscreened. All electrons are taken to have one mean free path λ, which isn't calculated. Correlations that make electrons heavier are left out.", "These are the figures of the magnetic order that is given, and can change much with that order.", "The remaining notes are on the crystal's structure and ground state.", "r²SCAN can choose the wrong magnetic order in a metal."], "values": {"plasma_frequency_eV": 2.4, "rms_fermi_velocity_1e5_m_per_s": 2.8, "resistivity_times_mean_free_path_1e-16_ohm_m2": 27.7, "lowest_plasma_frequency_eV": 1.98, "highest_plasma_frequency_eV": 3.02, "resistivity_times_mean_free_path_along_best_axis_1e-16_ohm_m2": 19.1, "resistivity_times_mean_free_path_along_worst_axis_1e-16_ohm_m2": 38.7}, "structure": {"cell": {"a": 4.104, "b": 13.126, "c": 7.503}, "sites": [["Gd", "2a", 0, 0, 0], ["Gd", "4d", 0, 0.2058, 0.3716], ["Mg", "4e", 0.5, 0.1201, 0.6985], ["Au", "2a", 0, 0, 0.5637], ["Au", "4e", 0.5, 0.1649, 0.0829], ["Al", "2b", 0.5, 0, 0.3337]], "relaxed_in": "r²SCAN", "starting_structure": "a guess, made by putting other elements into another crystal's structure, and relaxing or resizing it with learned potentials"}, "ground_state": {"method": "r²SCAN", "program": "dft", "energy_above_hull_meV_per_atom": 0, "magnetic_order": "antiferromagnetic"}, "notes_on_the_results": {"notes": ["The plasma frequency is 3.02 eV along a, 2.05 along b and 1.98 along c, with a root mean square of 2.40. On their own k-mesh, these sums have 0.63 states per eV and atom at the Fermi level.", "The resistivity times λ is 19.1 × 10⁻¹⁶ Ω m² along a, 33.4 along b and 38.7 along c, with a harmonic mean of 27.7."]}, "run_times": {"this_property": ["r²SCAN single point with band energies, 10 runs (18 atoms, 240 k-points, spin-polarised): from 63 s (bands at 38 k-points) to 4.6 min (bands at 793 k-points) on 16 vCPUs (AMD EPYC), summing to 29 min.", "BoltzTraP2, band interpolation and Boltzmann transport, 5 runs (18 atoms, 16 bands): from 4 s (38 irreducible k-points) to 15 s (1,586 irreducible k-points) on 4 vCPUs (AMD EPYC), summing to 32 s.", "Together these used 7.9 vCPU-hours."]}}